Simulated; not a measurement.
{"material": "Pnma Cr₃C(010) on F-43m SiC(110)", "family": "metals on semiconductors and insulators", "design": {"substrate": "SiC", "film": "Cr3C", "fit": 1}, "method": "One abrupt interface between two stoichiometric slabs in vacuum, at 0 K, with the film strained to the substrate. Indices are on the axes of each space group's standard setting. Each crystal was relaxed beforehand in r²SCAN+rVV10 in VASP. The learned potential PET-MAD ranked its faces and endings, and with D3 chose the arrangement, and but for magnetic metals and some other magnets set the film's thinning and inner displacements and each slab's far face, which DFT holds as they are. r²SCAN+rVV10 in our DFT code (PAW, 480 eV, dipole correction) relaxed up to 6 Å on each side of the interface, and the same atoms of each slab alone, for up to three pairs of endings. The values are those of the pair with the highest work of separation less the cost of its two cuts, which is the potential's less what the bare slabs gain in DFT. Band edges are those of the unstrained bulk crystals in HSE06, plus any spin–orbit shift from r²SCAN in VASP, lined up by the atoms' potentials in each slab's middle, and followed to the interface along any field there.", "check_against_measurements": {"summary": "The barriers were compared with published measurements on 249 pairs, whatever face was measured and with a pair's two barriers related by its measured gap, and were 0.45 eV off for electrons and 0.53 for holes (root mean square), with the largest misses on wide gaps. Their differences between two substrates under one metal beat predicting none, though for electrons only narrowly without the gaps of over 5 eV, but those between two metals on one substrate didn't: they were 0.44 eV off against 0.38, though 70% of those measured at 0.2 eV or more had the right sign. The works were compared with those of 62 pairs, mostly from liquid drops on ceramics or glass and then raised by 28% (the median by which the solid metals' calculated surface energies exceed their liquids' measured surface tensions), and were 0.76 J/m² too high on average, most of all on nitrides, SiC and diamond, and their differences were worse than predicting none (1.04 against 0.54 J/m²). The dipole is unchecked. Where two metals' barriers were calculated to differ by 0.65 eV or more, the measured difference was typically a third of that, so a ranking of metals is the calculation's, and may not hold in real contacts. The 25 electron barriers that were calculated at 0.6 eV or less, with 1.5 eV or more for holes, were 0.5 eV too low on average. About a fifth of the library was added after this comparison: most of its magnets, ordered alloys and semimetals, every crystal of over 24 atoms, and those with Pr, Nd or a noble gas. Eleven electron barriers with those metals, seven of them Cr's, were then 0.77 eV off, or 0.43 without Cr on BN, which was 2.2 eV too low. Three more were stopped unfinished.", "properties": {"electron barrier": {"bar": "missed, with an error in a change of substrate of 0.63 eV, against a bar of 0.40 and 1.31 for predicting no change", "least_change_taken_as_resolved": "0.65 eV"}, "hole barrier": {"bar": "missed, with an error in a change of substrate of 0.80 eV, against a bar of 0.40 and 1.71 for predicting no change", "least_change_taken_as_resolved": "0.8 eV"}}, "failed": {"a barrier's change between two metals on one substrate": "an error of 0.44 eV, against a bar of 0.40 and 0.38 for predicting no change", "work of separation": "an error in a change of 1.04 J/m², against a bar of 0.45 and 0.54 for predicting no change"}}, "known_limit": "Against measurements of liquid metals on crystals with a gap, this method's works of separation did worse than predicting no change. They are those of ideal, clean faces, and can be many times the measured ones, above all on diamond, SiC and nitrides. Our DFT code often warns that a k-mesh, which is shifted off Γ, lacks the crystal's symmetry. For 107 bulk crystals with that warning, the HSE06 gaps were within 0.1 eV of VASP's. Its effect on the slabs is untested.", "warnings": ["Nothing tests whether the two crystals would react, or whether this interface could be grown. Other faces, endings or oxygen contents can give very different values."], "caution": "Some of these results are doubtful; see the notes after them.", "substrate": {"formula": "SiC", "space_group": "F-43m", "lattice_lengths_A": [4.35, 4.35, 4.35], "face": "(110)", "cells_in_the_ending": 1, "outer_planes_before_relaxing": "SiC, SiC at 1.5 Å", "hse06_gap_eV": 2.22, "r2scan_rvv10_gap_without_spin_orbit_coupling_eV": 1.68, "spin_orbit_coupling_included": false, "bare_ionisation_energy_eV": 6.72, "bare_electron_affinity_eV": 4.49}, "film": {"formula": "Cr3C", "space_group": "Pnma", "lattice_lengths_A": [5.187, 6.558, 4.47], "face": "(010)", "cells_in_the_ending": 1, "outer_planes_before_relaxing": "Cr₂, Cr₂ at 0.7 Å, Cr₂C₂ at 2.0 Å", "note": "The lattice lengths are the unstrained crystal's, and the bare levels the strained film's.", "bare_work_function_eV": 4.78}, "fit": "3 cells of Cr₃C(010) on 5 of SiC(110), with [001] along [001], in 66.9 Å² and 216 atoms; the film is strained by −1.2% and −2.7% in the plane and +2.2% along its normal", "values": {"electron_barrier_eV": 0.43, "hole_barrier_eV": 1.8, "work_of_separation_J_per_m2": 5.27, "shortest_distance_across_A": 1.8, "interface_dipole_eV": -0.14}, "standard_errors": {}, "definitions": {"electron_barrier_eV": "The substrate's conduction edge less the Fermi level.", "hole_barrier_eV": "The Fermi level less the substrate's valence edge.", "work_of_separation_J_per_m2": "The energy to part the interface into two relaxed slabs, with the film still strained.", "shortest_distance_across_A": "The shortest distance between an atom of the substrate and one of the film.", "interface_dipole_eV": "How far joining raises the film's levels against the substrate's, from where a common vacuum level puts them."}, "search": ["the learned potential PET-MAD, with D3's dispersion, relaxed 48 placings of 3 pairs of endings, and has a work of separation of 5.18 J/m² for this one", "SiC ends, before relaxing and in one cell of its face, in SiC, SiC at 1.5 Å", "Cr₃C ends, before relaxing and in one cell of its face, in Cr₂, Cr₂ at 0.7 Å, Cr₂C₂ at 2.0 Å"], "other_endings": ["in the same DFT with Cr₃C ending in Cr₂, Cr₂C₂ at 1.3 Å, Cr₂ at 2.6 Å, which ranks 0.74 J/m² behind: electron barrier 0.65 eV, hole barrier 1.58 eV, dipole −0.91 eV and work of separation 4.84 J/m² (its joined cell's furthest atom, of Si, moved 0.26 Å; less sure, for states deep in a bare slab's gap)"], "bonding": "shortest distance across 1.80 Å (Cr–C, the film's atom first); contacts within 1.17 times their covalent radii and 0.7 Å of both atoms' shortest: Cr–C 17.9 per nm² at 1.80–2.47 Å, Cr–Si 26.9 per nm² at 2.40–2.84 Å", "structure": {"cell_A": [[0.0, 4.35, 0.0], [-15.381, 0.0, 0.0], [0.0, 0.0, 44.8]], "symbols": "Si C Si C Si C Si C Si C Si C Si C Si C Si C Si C Si C Si C Si C Si C Si C Si C Si C Si C Si C Si C Si C Si C Si C Si C Si C Si C Si C Si C Si C Si C Si C Si C Si C Si C Si C Si C Si C Si C Si C Si C Si C Si C Si C Si C Si C Si C Si C Si C Si C Si C Si C Si C Si C Si C Si C Si C Si C Si C Si C Si C Cr Cr C C Cr Cr Cr Cr Cr Cr C C Cr Cr Cr Cr Cr Cr C C Cr Cr Cr Cr Cr Cr C C Cr Cr Cr Cr Cr Cr C C Cr Cr Cr Cr Cr Cr C C Cr Cr Cr Cr Cr Cr C C Cr Cr Cr Cr Cr Cr C C Cr Cr Cr Cr Cr Cr C C Cr Cr Cr Cr Cr Cr C C Cr Cr Cr Cr Cr Cr C C Cr Cr Cr Cr Cr Cr C C Cr Cr Cr Cr", "substrate_atoms": 120, "positions_from_the_learned_potential_A": [[-10.77, 1.95, 7.46], [-12.31, 1.13, 7.22], [-12.31, 0.0, 8.69], [-10.77, 3.29, 8.73], [-10.77, 2.17, 10.3], [-12.31, 1.08, 10.27], [-12.31, 0.0, 11.81], [-10.77, 3.27, 11.82], [-10.77, 2.18, 13.35], [-12.3, 1.09, 13.35], [-12.3, 0.0, 14.89], [-10.77, 3.26, 14.89], [-10.77, 2.18, 16.43], [-12.3, 1.09, 16.43], [-12.3, 0.0, 17.96], [-10.77, 3.26, 17.96], [-10.76, 2.18, 19.49], [-12.3, 1.1, 19.49], [-12.3, 0.01, 21.01], [-10.77, 3.28, 21.03], [-10.79, 2.22, 22.56], [-12.3, 1.13, 22.53], [-12.31, 0.1, 24.07], [-10.85, 3.32, 24.13], [-7.69, 1.95, 7.46], [-9.23, 1.13, 7.22], [-9.23, 0.0, 8.69], [-7.69, 3.29, 8.73], [-7.69, 2.17, 10.3], [-9.23, 1.08, 10.27], [-9.23, 0.0, 11.81], [-7.69, 3.27, 11.82], [-7.69, 2.18, 13.35], [-9.23, 1.09, 13.35], [-9.23, 0.0, 14.89], [-7.69, 3.26, 14.89], [-7.69, 2.18, 16.43], [-9.23, 1.09, 16.43], [-9.23, 0.0, 17.96], [-7.69, 3.26, 17.96], [-7.69, 2.18, 19.51], [-9.23, 1.1, 19.5], [-9.23, 0.01, 21.02], [-7.7, 3.27, 21.06], [-7.72, 2.2, 22.61], [-9.26, 1.13, 22.55], [-9.3, 0.1, 24.1], [-7.82, 3.28, 24.18], [-4.62, 1.95, 7.46], [-6.15, 1.13, 7.22], [-6.15, 0.0, 8.69], [-4.62, 3.29, 8.73], [-4.62, 2.17, 10.3], [-6.15, 1.08, 10.27], [-6.15, 0.0, 11.81], [-4.62, 3.27, 11.82], [-4.61, 2.18, 13.35], [-6.15, 1.09, 13.35], [-6.15, 0.0, 14.89], [-4.61, 3.26, 14.89], [-4.61, 2.18, 16.43], [-6.15, 1.09, 16.43], [-6.15, 0.0, 17.96], [-4.61, 3.26, 17.96], [-4.61, 2.17, 19.49], [-6.16, 1.08, 19.51], [-6.16, 4.34, 21.05], [-4.62, 3.24, 21.01], [-4.61, 2.13, 22.53], [-6.19, 1.1, 22.6], [-6.23, 0.02, 24.19], [-4.61, 3.28, 23.91], [-1.54, 1.95, 7.46], [-3.08, 1.13, 7.22], [-3.08, 0.0, 8.69], [-1.54, 3.29, 8.73], [-1.54, 2.17, 10.3], [-3.08, 1.08, 10.27], [-3.08, 0.0, 11.81], [-1.54, 3.27, 11.82], [-1.54, 2.18, 13.35], [-3.08, 1.09, 13.35], [-3.08, 0.0, 14.89], [-1.54, 3.26, 14.89], [-1.54, 2.18, 16.43], [-3.08, 1.09, 16.43], [-3.08, 0.0, 17.96], [-1.54, 3.26, 17.96], [-1.54, 2.17, 19.49], [-3.07, 1.08, 19.51], [-3.07, 4.33, 21.04], [-1.52, 3.25, 21.03], [-1.5, 2.15, 22.56], [-3.04, 1.07, 22.59], [-2.98, 4.29, 24.17], [-1.4, 3.2, 24.08], [-13.85, 1.95, 7.46], [-0.0, 1.13, 7.22], [-0.0, 0.0, 8.69], [-13.84, 3.29, 8.73], [-13.84, 2.17, 10.3], [-0.0, 1.08, 10.27], [-0.0, 0.0, 11.81], [-13.84, 3.27, 11.82], [-13.84, 2.18, 13.35], [0.0, 1.09, 13.35], [-15.38, 0.0, 14.89], [-13.84, 3.26, 14.89], [-13.84, 2.18, 16.43], [-15.38, 1.09, 16.43], [0.0, 0.0, 17.96], [-13.84, 3.26, 17.96], [-13.84, 2.18, 19.49], [-15.38, 1.09, 19.5], [-15.37, 4.34, 21.02], [-13.83, 3.27, 21.03], [-13.82, 2.2, 22.57], [-15.33, 1.1, 22.54], [-15.32, 0.07, 24.12], [-13.77, 3.28, 24.13], [-1.5, 4.19, 37.58], [-4.06, 0.82, 37.58], [-3.31, 3.4, 37.52], [-5.87, 1.62, 37.52], [-4.92, 2.94, 36.5], [-2.35, 2.07, 36.5], [-3.06, 4.27, 35.63], [-5.62, 0.75, 35.62], [-6.38, 2.93, 34.37], [-3.81, 2.08, 34.39], [-4.61, 3.91, 34.36], [-2.04, 1.1, 34.35], [-5.61, 0.76, 33.07], [-3.08, 4.27, 33.07], [-2.34, 2.05, 32.31], [-4.87, 2.89, 32.31], [-1.55, 4.19, 31.01], [-4.14, 0.72, 31.01], [-3.33, 3.24, 31.02], [-5.92, 1.74, 31.01], [-4.89, 2.9, 29.76], [-2.32, 2.03, 29.76], [-3.02, 4.2, 29.04], [-5.63, 0.75, 29.0], [-6.4, 2.92, 27.7], [-3.8, 2.03, 27.72], [-4.6, 3.87, 27.81], [-2.02, 1.08, 27.8], [-5.57, 0.74, 26.5], [-3.05, 4.29, 26.59], [-2.09, 2.23, 25.76], [-4.74, 3.09, 25.71], [-11.76, 4.19, 37.58], [-14.32, 0.82, 37.58], [-13.57, 3.4, 37.52], [-0.75, 1.62, 37.52], [-15.17, 2.94, 36.5], [-12.6, 2.07, 36.5], [-13.31, 4.27, 35.63], [-0.49, 0.75, 35.62], [-1.25, 2.93, 34.37], [-14.07, 2.08, 34.39], [-14.86, 3.91, 34.36], [-12.29, 1.1, 34.35], [-0.48, 0.76, 33.07], [-13.33, 4.27, 33.07], [-12.59, 2.05, 32.31], [-15.12, 2.89, 32.31], [-11.8, 4.19, 31.01], [-14.39, 0.72, 31.01], [-13.59, 3.24, 31.02], [-0.79, 1.74, 31.01], [-15.1, 2.9, 29.75], [-12.59, 2.03, 29.74], [-13.21, 4.21, 28.87], [-0.43, 0.73, 28.98], [-1.15, 2.84, 27.67], [-14.04, 2.04, 27.55], [-14.79, 3.88, 27.78], [-12.27, 0.95, 27.41], [-0.56, 0.47, 26.46], [-13.5, 4.29, 26.19], [-12.3, 2.24, 25.52], [-15.07, 2.28, 25.42], [-6.63, 4.19, 37.58], [-9.19, 0.82, 37.58], [-8.44, 3.4, 37.52], [-11.0, 1.62, 37.52], [-10.04, 2.94, 36.5], [-7.47, 2.07, 36.5], [-8.18, 4.27, 35.63], [-10.75, 0.75, 35.62], [-11.51, 2.93, 34.37], [-8.94, 2.08, 34.39], [-9.73, 3.91, 34.36], [-7.17, 1.1, 34.35], [-10.73, 0.76, 33.07], [-8.2, 4.27, 33.07], [-7.46, 2.05, 32.31], [-10.0, 2.89, 32.31], [-6.67, 4.19, 31.01], [-9.27, 0.72, 31.01], [-8.46, 3.24, 31.02], [-11.05, 1.74, 31.01], [-10.04, 2.9, 29.71], [-7.48, 2.03, 29.73], [-8.2, 4.2, 28.92], [-10.78, 0.7, 28.8], [-11.47, 2.8, 27.55], [-8.97, 2.0, 27.57], [-9.7, 3.88, 27.62], [-7.16, 1.03, 27.69], [-10.79, 0.32, 26.08], [-8.17, 4.27, 26.27], [-7.23, 2.05, 25.73], [-9.68, 2.24, 25.44]], "relaxed_positions_A": [[-10.77, 1.95, 7.46], [-12.31, 1.13, 7.22], [-12.31, 0.0, 8.69], [-10.77, 3.29, 8.73], [-10.77, 2.17, 10.3], [-12.31, 1.08, 10.27], [-12.31, 0.0, 11.81], [-10.77, 3.27, 11.82], [-10.77, 2.18, 13.35], [-12.3, 1.09, 13.35], [-12.3, 0.0, 14.89], [-10.77, 3.26, 14.89], [-10.77, 2.18, 16.43], [-12.3, 1.09, 16.43], [-12.3, 0.0, 17.96], [-10.77, 3.26, 17.96], [-10.77, 2.18, 19.5], [-12.3, 1.1, 19.5], [-12.31, 0.01, 21.03], [-10.77, 3.28, 21.04], [-10.78, 2.22, 22.58], [-12.3, 1.14, 22.55], [-12.3, 0.1, 24.1], [-10.86, 3.28, 24.16], [-7.69, 1.95, 7.46], [-9.23, 1.13, 7.22], [-9.23, 0.0, 8.69], [-7.69, 3.29, 8.73], [-7.69, 2.17, 10.3], [-9.23, 1.08, 10.27], [-9.23, 0.0, 11.81], [-7.69, 3.27, 11.82], [-7.69, 2.18, 13.35], [-9.23, 1.09, 13.35], [-9.23, 0.0, 14.89], [-7.69, 3.26, 14.89], [-7.69, 2.18, 16.43], [-9.23, 1.09, 16.43], [-9.23, 0.0, 17.96], [-7.69, 3.26, 17.96], [-7.69, 2.18, 19.51], [-9.23, 1.09, 19.5], [-9.23, 0.01, 21.03], [-7.7, 3.26, 21.06], [-7.72, 2.2, 22.62], [-9.25, 1.12, 22.56], [-9.31, 0.12, 24.15], [-7.83, 3.25, 24.21], [-4.62, 1.95, 7.46], [-6.15, 1.13, 7.22], [-6.15, 0.0, 8.69], [-4.62, 3.29, 8.73], [-4.62, 2.17, 10.3], [-6.15, 1.08, 10.27], [-6.15, 0.0, 11.81], [-4.62, 3.27, 11.82], [-4.61, 2.18, 13.35], [-6.15, 1.09, 13.35], [-6.15, 0.0, 14.89], [-4.61, 3.26, 14.89], [-4.61, 2.18, 16.43], [-6.15, 1.09, 16.43], [-6.15, 0.0, 17.96], [-4.61, 3.26, 17.96], [-4.61, 2.17, 19.49], [-6.16, 1.08, 19.51], [-6.16, 4.34, 21.06], [-4.62, 3.24, 21.03], [-4.62, 2.12, 22.54], [-6.2, 1.09, 22.6], [-6.25, 0.05, 24.22], [-4.64, 3.27, 23.93], [-1.54, 1.95, 7.46], [-3.08, 1.13, 7.22], [-3.08, 0.0, 8.69], [-1.54, 3.29, 8.73], [-1.54, 2.17, 10.3], [-3.08, 1.08, 10.27], [-3.08, 0.0, 11.81], [-1.54, 3.27, 11.82], [-1.54, 2.18, 13.35], [-3.08, 1.09, 13.35], [-3.08, 0.0, 14.89], [-1.54, 3.26, 14.89], [-1.54, 2.18, 16.43], [-3.08, 1.09, 16.43], [-3.08, 0.0, 17.96], [-1.54, 3.26, 17.96], [-1.54, 2.17, 19.5], [-3.08, 1.08, 19.52], [-3.07, 4.32, 21.06], [-1.53, 3.25, 21.04], [-1.51, 2.14, 22.57], [-3.05, 1.06, 22.62], [-2.98, 4.29, 24.21], [-1.41, 3.19, 24.09], [-13.85, 1.95, 7.46], [-0.0, 1.13, 7.22], [-0.0, 0.0, 8.69], [-13.84, 3.29, 8.73], [-13.84, 2.17, 10.3], [-0.0, 1.08, 10.27], [-0.0, 0.0, 11.81], [-13.84, 3.27, 11.82], [-13.84, 2.18, 13.35], [0.0, 1.09, 13.35], [-15.38, 0.0, 14.89], [-13.84, 3.26, 14.89], [-13.84, 2.18, 16.43], [-15.38, 1.09, 16.43], [0.0, 0.0, 17.96], [-13.84, 3.26, 17.96], [-13.84, 2.18, 19.5], [-15.38, 1.09, 19.5], [-15.37, 4.34, 21.03], [-13.83, 3.27, 21.04], [-13.83, 2.21, 22.59], [-15.33, 1.09, 22.55], [-15.35, 0.1, 24.16], [-13.77, 3.27, 24.18], [-1.49, 4.22, 37.62], [-4.05, 0.85, 37.62], [-3.3, 3.42, 37.56], [-5.86, 1.64, 37.56], [-4.91, 2.97, 36.54], [-2.34, 2.1, 36.53], [-3.05, 4.29, 35.66], [-5.61, 0.77, 35.66], [-6.37, 2.96, 34.41], [-3.8, 2.1, 34.43], [-4.6, 3.93, 34.4], [-2.03, 1.12, 34.39], [-5.6, 0.78, 33.1], [-3.07, 4.29, 33.1], [-2.32, 2.07, 32.35], [-4.86, 2.92, 32.35], [-1.54, 4.22, 31.05], [-4.13, 0.74, 31.05], [-3.32, 3.27, 31.05], [-5.91, 1.76, 31.05], [-4.86, 2.9, 29.78], [-2.3, 2.07, 29.79], [-3.02, 4.23, 29.06], [-5.62, 0.73, 29.05], [-6.41, 2.93, 27.73], [-3.8, 2.06, 27.76], [-4.61, 3.87, 27.84], [-2.02, 1.1, 27.83], [-5.56, 0.73, 26.52], [-3.06, 4.29, 26.6], [-2.09, 2.2, 25.79], [-4.73, 3.11, 25.72], [-11.75, 4.22, 37.62], [-14.31, 0.85, 37.62], [-13.56, 3.42, 37.56], [-0.74, 1.64, 37.56], [-15.16, 2.97, 36.54], [-12.59, 2.1, 36.53], [-13.3, 4.29, 35.66], [-0.48, 0.77, 35.66], [-1.24, 2.96, 34.41], [-14.06, 2.1, 34.43], [-14.85, 3.93, 34.4], [-12.28, 1.12, 34.39], [-0.47, 0.78, 33.1], [-13.32, 4.29, 33.1], [-12.58, 2.07, 32.35], [-15.11, 2.92, 32.35], [-11.79, 4.22, 31.05], [-14.38, 0.74, 31.05], [-13.58, 3.27, 31.05], [-0.78, 1.76, 31.05], [-15.1, 2.89, 29.76], [-12.58, 2.08, 29.78], [-13.24, 4.27, 28.92], [-0.43, 0.73, 29.03], [-1.16, 2.86, 27.68], [-14.02, 2.07, 27.62], [-14.79, 3.9, 27.81], [-12.27, 0.97, 27.48], [-0.52, 0.55, 26.5], [-13.47, 4.33, 26.23], [-12.28, 2.28, 25.54], [-15.13, 2.37, 25.47], [-6.62, 4.22, 37.62], [-9.18, 0.85, 37.62], [-8.43, 3.42, 37.56], [-10.99, 1.64, 37.56], [-10.03, 2.97, 36.54], [-7.46, 2.1, 36.53], [-8.17, 4.29, 35.66], [-10.74, 0.77, 35.66], [-11.5, 2.96, 34.41], [-8.93, 2.1, 34.43], [-9.72, 3.93, 34.4], [-7.16, 1.12, 34.39], [-10.72, 0.78, 33.1], [-8.19, 4.29, 33.1], [-7.45, 2.07, 32.35], [-9.99, 2.92, 32.35], [-6.66, 4.22, 31.05], [-9.26, 0.74, 31.05], [-8.45, 3.27, 31.05], [-11.04, 1.76, 31.05], [-10.01, 2.89, 29.74], [-7.45, 2.08, 29.74], [-8.21, 4.26, 28.98], [-10.79, 0.7, 28.86], [-11.48, 2.82, 27.57], [-9.0, 2.02, 27.65], [-9.71, 3.9, 27.69], [-7.17, 1.04, 27.73], [-10.79, 0.39, 26.15], [-8.16, 4.26, 26.32], [-7.23, 2.03, 25.76], [-9.67, 2.25, 25.46]], "largest_force_eV_per_A": 0.052}, "notes_on_the_results": {"warnings": ["Alone, the slab of SiC has states deep in its gap, as a face that isn't fully reconstructed does. Its bare levels, the dipole and the work may therefore be far from a real surface's."]}, "run_times": ["structure search with the learned potential PET-MAD and D3 (216 atoms): 1,046 s on 16 vCPUs (AMD EPYC).", "r²SCAN+rVV10 potentials and edges of a bulk crystal in our DFT code (2 atoms): 6 s on 16 vCPUs (Intel Xeon).", "HSE06 band edges of a bulk crystal in our DFT code (2 atoms): 8 s on 16 vCPUs (Intel Xeon).", "r²SCAN+rVV10 relaxation of a slab in our DFT code, 5 runs (96 to 216 atoms): 64 to 1,585 s each on 16 vCPUs (AMD EPYC, Intel Xeon).", "r²SCAN+rVV10 single point of a slab in our DFT code, 5 runs (96 to 216 atoms): 48 to 475 s each on 16 vCPUs (AMD EPYC, Intel Xeon)."]}